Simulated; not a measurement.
{"property": "how strain changes a point defect's energies", "host": "wurtzite ZnO", "formula": "ZnO", "defect": "Os on a site of Zn", "symbol": "Os_Zn", "method": "Plane-wave PAW DFT, in a supercell of 300 sites with one k-point at Γ, Gaussian smearing of 0.01 eV and no symmetry, at 0 K and without vibrations, dispersion or spin–orbit coupling. Each charge starts from its own lowest site, structure and spin, which a search of many sites, rebonded shapes and random moves had found in r²SCAN and HSE06, without strain. HSE06 relaxed the atoms to 0.005 eV/Å without strain, and to 0.01 at each strain of the series. DD-r²SCAN, r²SCAN and HSEsol each moved the atoms again, without strain. Each method has its own lattice and elastic constants, and its cutoff's middle is 510 eV in HSE06, 570 eV in DD-r²SCAN, 570 eV in r²SCAN and 570 eV in HSEsol. DD-r²SCAN is a dielectric-dependent global hybrid on r²SCAN, whose 23.1% of exact exchange is the inverse of r²SCAN's optical permittivity. Each relaxed cell was searched for lower electronic states, with an open shell's net spin held. A strained one starts from the unstrained structure and magnetic order, so another form may come lower under strain. Dipoles come from the stress less the perfect supercell's, averaged over the defect's own symmetry. Charged formation energies have Kumagai and Oba's correction, with r²SCAN's static permittivity and its slope in the strain. Their dipoles take the band edge's own slope, in place of the program's estimated offset.", "known_error": "Against measurements, and as a share of their mean size, HSE06 missed the volumes of 12 dopants in Si, Ge, GaAs and diamond by 20% on average, the pressure shifts of 16 levels in Si, Ge, GaAs and InP by 19%, and the traceless dipoles of 6 defects in Si and diamond by 26%, with every clear sign right. Most of those levels' shifts are largely the band's own. No other host was checked, and so no oxide or nitride.", "definitions": "Strain and stress are positive in tension. The conventional cell's a lies along x and its b in the plane of x and y, and tensors are listed as xx, yy, zz, yz, xz and xy. The elastic dipole is minus the formation energy's slope in the strain, with the atoms' chemical potentials fixed. The relaxation volume is that energy's slope in the pressure, where 1 Å³ is 6.24 meV/GPa. It's the crystal's change of volume at a fixed number of sites. An atom's listed neighbours are only its nearest, and may leave out bonds that are over about a tenth longer. A charged defect's values depend on where its electrons go, and have the Fermi level tied to the valence band's top unless they name the conduction band. Where a strain splits either edge, dipoles and slopes take its mean, while the series takes the highest valence state and the lowest conduction one. Under biaxial strain the crystal is a film on the named plane with a free face, and under uniaxial stress a bar along the named direction with free sides, both by linear elasticity. Slopes are for the printed orientation under each equivalent plane or direction. The series takes at each sign the one that lowers the energy most, as if the defect could turn. Each charge is oriented and turned by itself, so the difference of two charges' printed slopes needn't be a level's. The values hold only for the printed form and its copies under the host's symmetry. Any form on an unlike site or along an unlike bond (basal instead of along c, or the reverse) wasn't strained, though it can lie close in energy and have slopes of the other sign.", "notes": ["At the charge +1: Another spin lay close in the search, so the spin is uncertain.", "r²SCAN has no value for the charge +1, since a carrier spread over the supercell."], "host_crystal": {"space_group": "P6_3mc", "a_b_c_Å": {"HSE06": [3.249, 3.249, 5.221], "DD-r²SCAN": [3.226, 3.226, 5.176], "r²SCAN": [3.236, 3.236, 5.211], "HSEsol": [3.215, 3.215, 5.167]}, "volume_per_atom_Å3": {"HSE06": 11.94, "DD-r²SCAN": 11.66, "r²SCAN": 11.81, "HSEsol": 11.57}, "bulk_modulus_GPa": {"HSE06": 145, "DD-r²SCAN": 158, "r²SCAN": 150, "HSEsol": 158}, "elastic_constants_in_HSE06_GPa": {"C11": 213, "C12": 121, "C13": 105, "C33": 219, "C44": 43, "C66": 46}, "band_gap_eV": {"HSE06": 2.52, "DD-r²SCAN": 3.41, "r²SCAN": 1.26, "HSEsol": 2.48}, "gap_under_pressure_meV_per_GPa": {"HSE06": 16.1, "DD-r²SCAN": 15.4, "r²SCAN": 10.3, "HSEsol": 14.6}, "dipole_to_add_per_unit_charge_for_the_conduction_band_in_HSE06_eV": [1.6, 1.6, 3.6, 0.0, 0.0, 0.0]}, "states": [{"charge": 3, "net_spin_μB": 1, "structure_in_HSE06": {"point_group_within_0.04_Å": "m", "in_words": "One Os has 3 O at 1.79 to 1.86 Å and 2 O at 2.03 to 2.08 Å, and lies 0.31 Å from a site of Zn, which in the perfect crystal has 4 neighbours at a mean 1.98 Å. The host's other largest moves are O by 0.85 Å and Zn by 0.48 Å. The largest moments, in μB, are 0.70 on Os and 0.14 on O.", "nearest_atoms_Å": ["Os 0.00 0.00 0.00", "O 1.54 0.89 -0.12", "O -0.07 -1.85 -0.18", "O -1.64 0.86 -0.18", "O -0.06 -0.03 2.03", "O -0.03 -0.02 -2.08", "Zn -0.06 -0.03 -5.40"]}, "Bader_charges_and_volumes_in_HSE06": "Os +2.23 e and 12.8 Å³; the perfect host's O -1.31 e and 13.4 Å³; the perfect host's Zn +1.31 e and 10.4 Å³", "elastic_dipole_eV": {"HSE06": [18.8, 18.6, 11.8, -0.1, -0.2, 0.1], "DD-r²SCAN": [19.5, 19.3, 11.8, -0.1, -0.2, 0.2], "r²SCAN": [19.3, 19.2, 12.9, -0.1, -0.1, 0.2], "HSEsol": [19.3, 19.2, 12.1, -0.1, -0.1, 0.1]}, "relaxation_volume_Å3": {"HSE06": 18.0, "DD-r²SCAN": 16.9, "r²SCAN": 18.2, "HSEsol": 17.0}, "relaxation_volume_with_the_Fermi_level_at_the_conduction_band_Å3": {"HSE06": 25.7, "DD-r²SCAN": 24.3, "r²SCAN": 23.1, "HSEsol": 24.0}, "slopes_of_the_formation_energy": {"meV_per_%_of_biaxial_strain": {"(0 0 1)": {"HSE06": -261, "DD-r²SCAN": -266, "r²SCAN": -254, "HSEsol": -262}}, "meV_per_%_of_strain_under_uniaxial_stress": {"[1 0 0], [1 1 0]": {"HSE06": -75, "DD-r²SCAN": -74, "r²SCAN": -68, "HSEsol": -73}, "[0 1 0]": {"HSE06": -72, "DD-r²SCAN": -70, "r²SCAN": -64, "HSEsol": -70}}}}, {"charge": 2, "net_spin_μB": 0, "structure_in_HSE06": {"point_group_within_0.1_Å": "3m", "in_words": "One Os has 3 O at 1.89 Å and 2 O at 2.12 Å, and lies 0.32 Å from a site of Zn, which in the perfect crystal has 4 neighbours at a mean 1.98 Å. The host's other largest moves are O by 0.79 Å and Zn by 0.43 Å.", "nearest_atoms_Å": ["Os 0.00 0.00 0.00", "O 1.63 0.94 -0.21", "O 0.00 -1.88 -0.21", "O -1.63 0.94 -0.21", "O 0.00 0.00 2.12", "O 0.00 0.00 -2.12", "Zn 0.00 0.00 -5.33"]}, "Bader_charges_and_volumes_in_HSE06": "Os +1.89 e and 14.1 Å³", "elastic_dipole_eV": {"HSE06": [12.1, 12.1, 7.3, 0.0, 0.0, 0.0], "DD-r²SCAN": [12.7, 12.7, 7.0, 0.0, 0.0, 0.0], "r²SCAN": [12.8, 12.8, 8.0, 0.0, 0.0, 0.0], "HSEsol": [12.7, 12.7, 7.5, 0.0, 0.0, 0.0]}, "relaxation_volume_Å3": {"HSE06": 11.5, "DD-r²SCAN": 10.8, "r²SCAN": 11.9, "HSEsol": 11.0}, "relaxation_volume_with_the_Fermi_level_at_the_conduction_band_Å3": {"HSE06": 16.6, "DD-r²SCAN": 15.8, "r²SCAN": 15.2, "HSEsol": 15.7}, "slopes_of_the_formation_energy": {"meV_per_%_of_biaxial_strain": {"(0 0 1)": {"HSE06": -172, "DD-r²SCAN": -183, "r²SCAN": -176, "HSEsol": -178}}, "meV_per_%_of_strain_under_uniaxial_stress": {"[1 0 0], [1 1 0], [0 1 0]": {"HSE06": -48, "DD-r²SCAN": -50, "r²SCAN": -46, "HSEsol": -49}}}}, {"charge": 1, "net_spin_μB": 3, "structure_in_HSE06": {"point_group_within_0.04_Å": "m", "in_words": "One Os has 5 O at 1.97 to 2.25 Å, and lies 0.43 Å from a site of Zn, which in the perfect crystal has 4 neighbours at a mean 1.98 Å. The host's other largest moves are O by 0.81 Å and Zn by 0.40 Å. The largest moments, in μB, are 2.21 on Os, 0.17 on O, 0.17 on O and 0.15 on O.", "nearest_atoms_Å": ["Os 0.00 0.00 0.00", "O 1.44 1.31 -0.22", "O -0.42 -1.91 -0.22", "O -0.16 0.09 2.10", "O -0.15 0.09 -2.12", "O -1.94 1.12 -0.23", "Zn -0.24 0.14 -5.31"]}, "Bader_charges_and_volumes_in_HSE06": "Os +1.57 e and 16.0 Å³", "elastic_dipole_eV": {"HSE06": [9.2, 12.1, 3.6, 0.0, 0.0, 2.5], "DD-r²SCAN": [9.8, 12.9, 3.0, 0.0, 0.0, 2.7], "HSEsol": [9.5, 12.5, 3.4, 0.0, 0.0, 2.6]}, "relaxation_volume_Å3": {"HSE06": 9.0, "DD-r²SCAN": 8.5, "HSEsol": 8.5}, "relaxation_volume_with_the_Fermi_level_at_the_conduction_band_Å3": {"HSE06": 11.6, "DD-r²SCAN": 11.0, "HSEsol": 10.8}, "slopes_of_the_formation_energy": {"meV_per_%_of_biaxial_strain": {"(0 0 1)": {"HSE06": -179, "DD-r²SCAN": -196, "HSEsol": -186}}, "meV_per_%_of_strain_under_uniaxial_stress": {"[1 0 0], [0 1 0]": {"HSE06": -29, "DD-r²SCAN": -31, "HSEsol": -29}, "[1 1 0]": {"HSE06": -93, "DD-r²SCAN": -98, "HSEsol": -95}}}}], "levels": [{"transition": "(+3/+2)", "above_the_valence_band_eV": {"HSE06": 0.97, "DD-r²SCAN": 1.26, "r²SCAN": 0.23, "HSEsol": 0.85}, "growth_of_its_distance_from_the_valence_band_meV_per_GPa": {"HSE06": -41, "DD-r²SCAN": -38, "r²SCAN": -39, "HSEsol": -37}, "growth_of_its_distance_from_the_conduction_band_meV_per_GPa": {"HSE06": 57, "DD-r²SCAN": 53, "r²SCAN": 49, "HSEsol": 52}}, {"transition": "(+2/+1)", "above_the_valence_band_eV": {"HSE06": 2.46, "DD-r²SCAN": 2.63, "HSEsol": 2.47}, "growth_of_its_distance_from_the_valence_band_meV_per_GPa": {"HSE06": -15, "DD-r²SCAN": -15, "HSEsol": -16}, "growth_of_its_distance_from_the_conduction_band_meV_per_GPa": {"HSE06": 31, "DD-r²SCAN": 30, "HSEsol": 30}}], "agreement_of_the_methods": "Each of the defect's volumes and slopes has 3 to 4 methods. Of the 18 that aren't close to zero, they agree on every sign, and their range is a median 8% of the largest size. They agree on the order of the charges' volumes.", "series_in_HSE06": {"hydrostatic_pressure": {"volume_change_%": [-1.5, 0.0, 1.5], "pressure_GPa": [2.25, 0.0, -2.1], "band_gap_eV": [2.559, 2.524, 2.489], "charge_+3": {"change_in_formation_energy_meV": [239, 0, -240], "the_same_at_the_conduction_band_meV": [344, 0, -345], "mean_distance_from_Os_to_its_3_nearest_O_Å": [1.833, 1.835, 1.836]}, "charge_+2": {"change_in_formation_energy_meV": [154, 0, -154], "the_same_at_the_conduction_band_meV": [224, 0, -224], "mean_distance_from_Os_to_its_3_nearest_O_Å": [1.888, 1.891, 1.894]}, "charge_+1": {"change_in_formation_energy_meV": [121, 0, -124], "the_same_at_the_conduction_band_meV": [156, 0, -159], "mean_distance_from_Os_to_its_4_nearest_O_Å": [2.037, 2.04, 2.043]}, "(+3/+2)_above_the_valence_band_eV": [0.884, 0.969, 1.055], "(+2/+1)_above_the_valence_band_eV": [2.427, 2.46, 2.49], "notes": ["At +1.5%, (+2/+1) lies in the conduction band, so the charge +1 isn't stable in the gap there, though the supercell holds it."]}, "biaxial_strain_on_(0 0 1)": {"strain_%": [-2.0, -1.0, 0.0, 1.0, 2.0], "stress_GPa": [-4.88, -2.39, 0.0, 2.27, 4.43], "volume_change_per_unit_strain": 1.04, "band_gap_eV": [2.508, 2.519, 2.524, 2.523, 2.516], "rise_of_the_valence_top_beyond_its_mean_slope_meV": [2, 1, 0, 1, 3], "charge_+3": {"change_in_formation_energy_meV": [493, 254, 0, -270, -554], "the_same_at_the_conduction_band_meV": [445, 239, 0, -274, -578], "mean_distance_from_Os_to_its_3_nearest_O_Å": [1.831, 1.833, 1.835, 1.836, 1.838]}, "charge_+2": {"change_in_formation_energy_meV": [334, 169, 0, -173, -351], "the_same_at_the_conduction_band_meV": [301, 159, 0, -175, -367], "mean_distance_from_Os_to_its_3_nearest_O_Å": [1.885, 1.888, 1.891, 1.894, 1.897]}, "charge_+1": {"change_in_formation_energy_meV": [357, 179, 0, -178, -354], "the_same_at_the_conduction_band_meV": [341, 174, 0, -179, -362], "mean_distance_from_Os_to_its_4_nearest_O_Å": [2.034, 2.037, 2.04, 2.042, 2.045]}, "(+3/+2)_above_the_valence_band_eV": [0.81, 0.884, 0.969, 1.066, 1.172], "(+2/+1)_above_the_valence_band_eV": [2.483, 2.469, 2.46, 2.455, 2.457]}, "uniaxial_stress_along_[1 0 0]_unless_another_is_named": {"strain_%": [-1.0, 0.0, 1.0], "stress_GPa": [-1.33, 0.0, 1.3], "volume_change_per_unit_strain": 0.29, "band_gap_eV": [2.506, 2.524, 2.507], "rise_of_the_valence_top_beyond_its_mean_slope_meV": [17, 0, 16], "charge_+3": {"direction": ["[0 1 0]", null, "[1 0 0]"], "change_in_formation_energy_meV": [121, 0, -28], "the_same_at_the_conduction_band_meV": [66, 0, -80], "mean_distance_from_Os_to_its_3_nearest_O_Å": [1.834, 1.835, 1.835]}, "charge_+2": {"change_in_formation_energy_meV": [81, 0, -16], "the_same_at_the_conduction_band_meV": [45, 0, -50], "mean_distance_from_Os_to_its_3_nearest_O_Å": [1.89, 1.891, 1.892]}, "charge_+1": {"direction": ["[1 0 0]", null, "[1 1 0]"], "change_in_formation_energy_meV": [45, 0, -76], "the_same_at_the_conduction_band_meV": [26, 0, -93], "mean_distance_from_Os_to_its_4_nearest_O_Å": [2.039, 2.04, 2.04]}, "(+3/+2)_above_the_valence_band_eV": [0.93, 0.969, 0.982], "(+2/+1)_above_the_valence_band_eV": [2.423, 2.46, 2.4]}}, "run_times": ["HSE06 relaxation and search for lower states of the perfect supercell, in the DFT code (300 atoms): 42 s on one H200.", "HSE06 relaxation and search for lower states, in the DFT code, 3 runs (300 atoms): 77 to 89 s each on one H100.", "HSE06 relaxations and searches for lower states under strain of the perfect supercell, in the DFT code, 5 runs (300 atoms): 83 to 149 s each on one H200.", "HSE06 relaxations and searches for lower states under strain, in the DFT code, 3 runs (300 atoms): 499 to 647 s each on one H100.", "DD-r²SCAN relaxation and search for lower states of the perfect supercell, in the DFT code (300 atoms): 66 s on one H200.", "DD-r²SCAN relaxation and search for lower states, in the DFT code, 3 runs (300 atoms): 106 to 156 s each on one H100.", "r²SCAN relaxation and search for lower states of the perfect supercell, in the DFT code (300 atoms): 86 s on 32 vCPUs (AMD EPYC).", "r²SCAN relaxation and search for lower states, in the DFT code, 3 runs (300 atoms): 393 to 658 s each on 32 vCPUs (AMD EPYC 9755).", "HSEsol relaxation and search for lower states of the perfect supercell, in the DFT code (300 atoms): 69 s on one H100.", "HSEsol relaxation and search for lower states, in the DFT code, 3 runs (300 atoms): 89 to 112 s each on one H100."]}